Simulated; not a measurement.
{"series": "Wet etching by H₂O₂ with F⁻, as an oxidant, with 3 further water molecules: Si–H, with F or GeH₃ on the centre", "what_changes": "the number of GeH₃ groups on the centre", "about": "These values are gathered from the members' own records, and the series may have further members that aren't given here. A pair of members is compared in the methods that have both. The methods disagree on it if two put it in opposite orders, each by more than any stated margin, and it's otherwise too close to tell if one is within that margin. Signs are counted likewise. A percentage is null where the mean size is within the margin. Agreement between methods doesn't show that they're right.", "quantities": [{"quantity": "the free-energy barrier at 25 °C, in kJ/mol, as the largest rise from the separate reactants, their complex or an intermediate", "methods_and_checks": ["Each cluster is a free molecule, whose name gives the bond that breaks after a dash, or as atoms 1 and 2 of its SMILES, and one step's rate isn't a film's etch rate. The functionals' values are def2-TZVPD single points by PySCF 2.15.1, in SMD water unless another continuum is named, on B3LYP-D4's structures, which a learned potential proposed, and with B3LYP-D4's vibrations. Any CCSD(T) is Psi4 1.11's DLPNO, with MP2's correction to the basis limit and ωB97M-V's solvation. The separate reactants are the cluster alone, and the etchant with its waters, each at 1 mol/L but for water, which is pure. Every method's barrier is along the path whose top is the lowest found by ωB97M-V, though it may start from a minimum beside that path, and every method's highest free energy is on that same path, which needn't be the lowest by the other methods. These calculations missed their check against measurements. ωB97M-V's barriers are 13 kJ/mol (17%) off on average for molecules in water, and order 49 of 53 clearly different pairs rightly, but its differences are about as far off as the measured ones are large. Against films' etch rates it's 27 kJ/mol (30%) off for Si, Ge and their compounds, and 44 (54%) too low for metals' oxides. It orders only 24 of 35 clear pairs of films rightly, and wrongly makes nitride faster than silica in dilute HF, and Ge slower than Si in H₂O₂.", "In our oxidations by peroxides, ωB97M-V is on average 14 kJ/mol (about 12% of the barrier) above CCSD(T) at 100 highest saddles whose O–O is over 1.7 Å, by up to 49, but on average level with it at 292 shorter ones. So a barrier with a long O–O is probably too high, and its choice between two mechanisms with unlike O–O lengths is unreliable.", "The products' complex is the lowest oxidised form that was found, which may lie further steps beyond the last saddle.", "The etchant's parts start together, and the cost of bringing them together from a dilute bath is left out."], "members": [{"member": "SiF₃–H", "note": "Oxidation in several steps. Its zero leaves out the coming together of F⁻ and H₂O₂ from a dilute bath, whose free energy is −6 kJ/mol by ωB97M-V at 1 mol/L, from three waters round each.", "ωB97M-V": 75.4, "PBE0-D3(BJ)": 66.2, "r²SCAN-D4": 56.2, "LC-ωPBE-D3(BJ)": 92.1, "CCSD(T)": 81.8, "ωB97M-V in C-PCM": 73.6}, {"member": "Si(GeH₃)₃–H", "note": "Oxidation in several steps. Its zero leaves out the coming together of F⁻ and H₂O₂ from a dilute bath, whose free energy is −6 kJ/mol by ωB97M-V at 1 mol/L, from three waters round each.", "ωB97M-V": 149.5, "PBE0-D3(BJ)": 133.6, "r²SCAN-D4": 99.8, "LC-ωPBE-D3(BJ)": 177.7, "ωB97M-V in C-PCM": 141.6}], "agreement": {"margin": 4.0, "all methods": {"on_each_member's_sign": {"agree": 2, "disagree": 0}, "on_each_pair's_order": {"agree": 1, "disagree": 0}}, "PBE0-D3(BJ) against ωB97M-V": {"on_each_member's_sign": {"agree": 2, "disagree": 0}, "on_each_pair's_order": {"agree": 1, "disagree": 0}, "mean_difference": -12.6, "mean_absolute_difference_as_percent_of_the_mean_size": 11.2, "mean_absolute_difference_in_changes_between_members_as_percent_of_their_mean_size": 9.0}, "r²SCAN-D4 against ωB97M-V": {"on_each_member's_sign": {"agree": 2, "disagree": 0}, "on_each_pair's_order": {"agree": 1, "disagree": 0}, "mean_difference": -34.5, "mean_absolute_difference_as_percent_of_the_mean_size": 30.6, "mean_absolute_difference_in_changes_between_members_as_percent_of_their_mean_size": 41.2}, "LC-ωPBE-D3(BJ) against ωB97M-V": {"on_each_member's_sign": {"agree": 2, "disagree": 0}, "on_each_pair's_order": {"agree": 1, "disagree": 0}, "mean_difference": 22.4, "mean_absolute_difference_as_percent_of_the_mean_size": 20.0, "mean_absolute_difference_in_changes_between_members_as_percent_of_their_mean_size": 15.5}, "ωB97M-V in C-PCM against ωB97M-V": {"on_each_member's_sign": {"agree": 2, "disagree": 0}, "on_each_pair's_order": {"agree": 1, "disagree": 0}, "mean_difference": -4.85, "mean_absolute_difference_as_percent_of_the_mean_size": 4.3, "mean_absolute_difference_in_changes_between_members_as_percent_of_their_mean_size": 8.2}}}, {"quantity": "the path's highest free energy above the separate reactants at 25 °C, in kJ/mol", "methods_and_checks": ["Each cluster is a free molecule, whose name gives the bond that breaks after a dash, or as atoms 1 and 2 of its SMILES, and one step's rate isn't a film's etch rate. The functionals' values are def2-TZVPD single points by PySCF 2.15.1, in SMD water unless another continuum is named, on B3LYP-D4's structures, which a learned potential proposed, and with B3LYP-D4's vibrations. Any CCSD(T) is Psi4 1.11's DLPNO, with MP2's correction to the basis limit and ωB97M-V's solvation. The separate reactants are the cluster alone, and the etchant with its waters, each at 1 mol/L but for water, which is pure. Every method's barrier is along the path whose top is the lowest found by ωB97M-V, though it may start from a minimum beside that path, and every method's highest free energy is on that same path, which needn't be the lowest by the other methods. These calculations missed their check against measurements. ωB97M-V's barriers are 13 kJ/mol (17%) off on average for molecules in water, and order 49 of 53 clearly different pairs rightly, but its differences are about as far off as the measured ones are large. Against films' etch rates it's 27 kJ/mol (30%) off for Si, Ge and their compounds, and 44 (54%) too low for metals' oxides. It orders only 24 of 35 clear pairs of films rightly, and wrongly makes nitride faster than silica in dilute HF, and Ge slower than Si in H₂O₂.", "In our oxidations by peroxides, ωB97M-V is on average 14 kJ/mol (about 12% of the barrier) above CCSD(T) at 100 highest saddles whose O–O is over 1.7 Å, by up to 49, but on average level with it at 292 shorter ones. So a barrier with a long O–O is probably too high, and its choice between two mechanisms with unlike O–O lengths is unreliable.", "The products' complex is the lowest oxidised form that was found, which may lie further steps beyond the last saddle.", "The etchant's parts start together, and the cost of bringing them together from a dilute bath is left out."], "members": [{"member": "SiF₃–H", "ωB97M-V": 55.2, "PBE0-D3(BJ)": 49.2, "r²SCAN-D4": 34.6, "LC-ωPBE-D3(BJ)": 78.8, "CCSD(T)": 66.0, "ωB97M-V in C-PCM": 49.6}, {"member": "Si(GeH₃)₃–H", "ωB97M-V": 149.5, "PBE0-D3(BJ)": 133.6, "r²SCAN-D4": 99.8, "LC-ωPBE-D3(BJ)": 177.7, "ωB97M-V in C-PCM": 141.6}], "agreement": {"margin": 4.0, "all methods": {"on_each_member's_sign": {"agree": 2, "disagree": 0}, "on_each_pair's_order": {"agree": 1, "disagree": 0}}, "PBE0-D3(BJ) against ωB97M-V": {"on_each_member's_sign": {"agree": 2, "disagree": 0}, "on_each_pair's_order": {"agree": 1, "disagree": 0}, "mean_difference": -11.0, "mean_absolute_difference_as_percent_of_the_mean_size": 10.7, "mean_absolute_difference_in_changes_between_members_as_percent_of_their_mean_size": 10.5}, "r²SCAN-D4 against ωB97M-V": {"on_each_member's_sign": {"agree": 2, "disagree": 0}, "on_each_pair's_order": {"agree": 1, "disagree": 0}, "mean_difference": -35.2, "mean_absolute_difference_as_percent_of_the_mean_size": 34.3, "mean_absolute_difference_in_changes_between_members_as_percent_of_their_mean_size": 30.9}, "LC-ωPBE-D3(BJ) against ωB97M-V": {"on_each_member's_sign": {"agree": 2, "disagree": 0}, "on_each_pair's_order": {"agree": 1, "disagree": 0}, "mean_difference": 25.9, "mean_absolute_difference_as_percent_of_the_mean_size": 25.3, "mean_absolute_difference_in_changes_between_members_as_percent_of_their_mean_size": 4.9}, "ωB97M-V in C-PCM against ωB97M-V": {"on_each_member's_sign": {"agree": 2, "disagree": 0}, "on_each_pair's_order": {"agree": 1, "disagree": 0}, "mean_difference": -6.75, "mean_absolute_difference_as_percent_of_the_mean_size": 6.6, "mean_absolute_difference_in_changes_between_members_as_percent_of_their_mean_size": 2.4}}}]}